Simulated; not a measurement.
{"material": "R-3m Bi₂Te₃(0001) on Fm-3m ThO₂(111)", "family": "junctions of semiconductors and insulators", "design": {"substrate": "ThO2", "film": "Bi2Te3", "fit": 1}, "method": "One abrupt interface between two stoichiometric slabs in vacuum, at 0 K, with the film strained to the substrate. Indices are on the axes of each space group's standard setting. Each crystal was relaxed beforehand in r²SCAN+rVV10 in VASP. The learned potential PET-MAD ranked its faces and endings, and with D3 chose the arrangement, and but for magnetic metals and some other magnets set the film's thinning and inner displacements and each slab's far face, which DFT holds as they are. r²SCAN+rVV10 in our DFT code (PAW, 480 eV, dipole correction) relaxed up to 6 Å on each side of the interface, and the same atoms of each slab alone, for up to three pairs of endings. The values are those of the pair with the highest work of separation less the cost of its two cuts, which is the potential's less what the bare slabs gain in DFT. Band edges are those of the unstrained bulk crystals in HSE06, plus any spin–orbit shift, lined up by the atoms' potentials in each slab's middle, and followed to the interface along any field there. The spin–orbit shifts of Bi₂Te₃ are HSE06's own, on that build. They're how far the whole zone's edges move, against the mean potential, when the coupling is turned on. The spin–orbit shifts of ThO₂ are from r²SCAN in VASP.", "check_against_measurements": {"summary": "The valence offsets were compared with published measurements on 103 pairs, whatever face was measured, and the conduction offsets on 40, many of them derived from measured gaps. They were 0.91 and 0.93 eV off (root mean square). Half of the valence offsets were within 0.38 eV, but 19 missed by over 1 eV, and the worst by 3.9 eV. Sorted afterwards, those with a face that is said to be made neutral by a partly filled plane, or with a warning of a field, did no better than predicting no change, and those with a gap of over 6 eV were about 1.2 eV off. The work and the dipole are unchecked. About a fifth of the library was added after this comparison: most of its magnets, ordered alloys and semimetals, every crystal of over 24 atoms, and those with Pr, Nd or a noble gas.", "properties": {"valence offset": {"bar": "missed, with a mean error in a change of 0.92 eV, against a bar of 0.35 and 1.76 for predicting no change", "least_change_taken_as_resolved": "0.95 eV"}, "conduction offset": {"bar": "missed, with a mean error in a change of 0.70 eV, against a bar of 0.35 and 1.42 for predicting no change", "least_change_taken_as_resolved": "0.95 eV"}}}, "known_limit": "Our DFT code often warns that a k-mesh, which is shifted off Γ, lacks the crystal's symmetry. For 107 bulk crystals with that warning, the HSE06 gaps were within 0.1 eV of VASP's. Its effect on the slabs is untested.", "warnings": ["Nothing tests how far the two crystals would react in time, or whether this interface could be grown. Other faces, endings or oxygen contents can give very different values."], "caution": "Some of these results are doubtful; see the notes after them.", "substrate": {"formula": "ThO2", "space_group": "Fm-3m", "lattice_lengths_A": [5.59, 5.59, 5.59], "face": "(111)", "cells_in_the_ending": 1, "outer_planes_before_relaxing": "O, Th at 0.8 Å, O at 1.6 Å", "on_the_relaxed_bare_face": "each element's outermost atom lies at a depth of 0.0 Å for O and 0.8 Å for Th", "hse06_gap_eV": 6.03, "r2scan_rvv10_gap_without_spin_orbit_coupling_eV": 4.88, "spin_orbit_coupling_included": true, "bare_ionisation_energy_eV": 6.93, "bare_electron_affinity_eV": 0.91}, "film": {"formula": "Bi2Te3", "space_group": "R-3m", "lattice_lengths_A": [4.393, 4.393, 31.582], "face": "(0001)", "cells_in_the_ending": 1, "outer_planes_before_relaxing": "Te, Bi at 1.7 Å", "on_the_relaxed_bare_face": "each element's outermost atom lies at a depth of 0.0 Å for Te and 1.6 Å for Bi", "note": "The lattice lengths are the unstrained crystal's, and the bare levels the strained film's.", "hse06_gap_eV": 0.08, "r2scan_rvv10_gap_without_spin_orbit_coupling_eV": 0.72, "spin_orbit_coupling_included": true, "bare_ionisation_energy_eV": 5.46, "bare_electron_affinity_eV": 5.37}, "fit": "3 cells of Bi₂Te₃(0001) on 4 of ThO₂(111), with [1-100] along [10-1], in 54.1 Å² and 117 atoms; the film is strained by +3.9% and +3.9% in the plane and −5.2% along its normal", "values": {"valence_offset_eV": 1.59, "conduction_offset_eV": -4.35, "work_of_separation_J_per_m2": 0.32, "shortest_distance_across_A": 3.15, "interface_dipole_eV": 0.11, "alignment": "straddling (type I), with the lower conduction edge in Bi₂Te₃ and the higher valence edge in Bi₂Te₃"}, "standard_errors": {}, "definitions": {"valence_offset_eV": "The film's valence edge less the substrate's.", "conduction_offset_eV": "The film's conduction edge less the substrate's.", "work_of_separation_J_per_m2": "The energy to part the interface into two relaxed slabs, with the film still strained.", "shortest_distance_across_A": "The shortest distance between an atom of the substrate and one of the film.", "interface_dipole_eV": "How far joining raises the film's levels against the substrate's, from where a common vacuum level puts them."}, "search": ["the learned potential PET-MAD, with D3's dispersion, relaxed 32 placings, and has a work of separation of 0.40 J/m² for this one", "ThO₂ ends, before relaxing and in one cell of its face, in O, Th at 0.8 Å, O at 1.6 Å", "Bi₂Te₃ ends, before relaxing and in one cell of its face, in Te, Bi at 1.7 Å"], "other_endings": [], "bonding": "shortest distance across 3.15 Å (Te–O, the film's atom first); contacts within 1.17 times their covalent radii and 0.7 Å of both atoms' shortest: Te–Th 5.5 per nm² at 3.77–3.88 Å", "structure": {"cell_A": [[7.905, 0.0, 0.0], [-3.952, 6.846, 0.0], [0.0, 0.0, 61.44]], "symbols": "O Th O O Th O O Th O O Th O O Th O O Th O O Th O O Th O O Th O O Th O O Th O O Th O O Th O O Th O O Th O O Th O O Th O O Th O O Th O O Th O O Th O O Th O O Th O O Th O Te Bi Te Bi Te Te Bi Te Bi Te Te Bi Te Bi Te Te Bi Te Bi Te Te Bi Te Bi Te Te Bi Te Bi Te Te Bi Te Bi Te Te Bi Te Bi Te Te Bi Te Bi Te", "substrate_atoms": 72, "positions_from_the_learned_potential_A": [[7.9, 0.0, 6.97], [1.97, 1.14, 7.71], [-0.0, 2.28, 8.55], [1.98, 1.14, 10.06], [-0.0, 2.28, 10.88], [-3.95, 6.85, 11.69], [0.0, 2.28, 13.31], [-3.95, 6.85, 14.11], [1.98, 1.14, 14.92], [-3.95, 6.85, 16.53], [1.98, 1.14, 17.34], [0.0, 2.28, 18.15], [1.97, 1.14, 19.76], [0.0, 2.28, 20.59], [0.01, 0.0, 21.4], [0.01, 2.29, 22.91], [3.95, 6.84, 23.75], [1.99, 1.1, 24.39], [5.92, 3.42, 6.97], [-0.0, 4.56, 7.71], [-1.98, 5.71, 8.55], [0.0, 4.56, 10.06], [-1.98, 5.7, 10.88], [-1.98, 3.42, 11.69], [-1.98, 5.7, 13.31], [-1.98, 3.42, 14.11], [0.0, 4.56, 14.92], [-1.98, 3.42, 16.53], [-0.0, 4.56, 17.34], [-1.98, 5.7, 18.15], [0.0, 4.56, 19.76], [-1.97, 5.7, 20.59], [-1.97, 3.42, 21.38], [-1.97, 5.68, 22.91], [-1.97, 3.43, 23.78], [0.01, 4.56, 24.43], [3.95, 0.0, 6.97], [5.93, 1.14, 7.71], [3.95, 2.28, 8.55], [5.93, 1.14, 10.06], [3.95, 2.28, 10.88], [0.0, 6.85, 11.69], [3.95, 2.28, 13.31], [0.0, 6.85, 14.11], [5.93, 1.14, 14.92], [0.0, 6.85, 16.53], [5.93, 1.14, 17.34], [3.95, 2.28, 18.15], [5.93, 1.13, 19.76], [3.95, 2.28, 20.59], [3.95, 0.0, 21.39], [3.96, 2.28, 22.91], [0.02, 6.84, 23.77], [5.95, 1.17, 24.41], [1.97, 3.42, 6.97], [3.95, 4.56, 7.71], [1.98, 5.71, 8.55], [3.95, 4.56, 10.06], [1.97, 5.7, 10.88], [1.98, 3.42, 11.69], [1.98, 5.7, 13.31], [1.98, 3.42, 14.11], [3.95, 4.56, 14.92], [1.98, 3.42, 16.53], [3.95, 4.56, 17.34], [1.98, 5.7, 18.15], [3.95, 4.57, 19.76], [1.98, 5.7, 20.59], [1.98, 3.43, 21.39], [1.97, 5.72, 22.9], [1.97, 3.41, 23.78], [3.91, 4.57, 24.42], [-1.1, 6.7, 54.47], [-3.73, 6.7, 52.85], [-2.42, 4.42, 50.85], [-1.1, 6.7, 48.9], [-3.74, 6.7, 47.28], [-2.42, 4.42, 44.44], [2.85, 4.42, 42.82], [-3.74, 6.7, 40.87], [-2.42, 4.42, 38.92], [2.85, 4.42, 37.3], [-3.74, 6.7, 34.47], [-2.42, 4.42, 32.84], [-1.19, 6.76, 30.85], [-3.73, 6.7, 28.91], [-2.32, 4.37, 27.33], [-1.1, 2.14, 54.47], [4.17, 2.14, 52.85], [1.53, 6.7, 50.85], [-1.1, 2.14, 48.9], [4.17, 2.14, 47.28], [1.53, 6.7, 44.44], [-1.1, 6.7, 42.82], [4.17, 2.14, 40.87], [1.53, 6.7, 38.92], [-1.1, 6.7, 37.3], [4.16, 2.14, 34.47], [1.53, 6.7, 32.84], [-1.12, 2.05, 30.86], [4.18, 2.14, 28.9], [1.43, 6.62, 27.3], [2.85, 4.42, 54.47], [0.22, 4.42, 52.85], [1.53, 2.14, 50.85], [2.85, 4.42, 48.9], [0.21, 4.42, 47.28], [1.53, 2.14, 44.44], [-1.1, 2.14, 42.82], [0.21, 4.42, 40.87], [1.53, 2.14, 38.92], [-1.1, 2.14, 37.3], [0.21, 4.42, 34.47], [1.53, 2.14, 32.84], [2.94, 4.46, 30.85], [0.23, 4.42, 28.97], [1.53, 2.26, 27.32]], "relaxed_positions_A": [[7.9, 0.0, 6.97], [1.97, 1.14, 7.71], [-0.0, 2.28, 8.55], [1.98, 1.14, 10.06], [-0.0, 2.28, 10.88], [-3.95, 6.85, 11.69], [0.0, 2.28, 13.31], [-3.95, 6.85, 14.11], [1.98, 1.14, 14.92], [-3.95, 6.85, 16.53], [1.98, 1.14, 17.34], [0.0, 2.28, 18.15], [1.98, 1.14, 19.77], [0.0, 2.28, 20.57], [0.0, -0.0, 21.4], [0.01, 2.28, 22.94], [3.95, 6.84, 23.75], [1.99, 1.1, 24.49], [5.92, 3.42, 6.97], [-0.0, 4.56, 7.71], [-1.98, 5.71, 8.55], [0.0, 4.56, 10.06], [-1.98, 5.7, 10.88], [-1.98, 3.42, 11.69], [-1.98, 5.7, 13.31], [-1.98, 3.42, 14.11], [0.0, 4.56, 14.92], [-1.98, 3.42, 16.53], [0.0, 4.56, 17.34], [-1.98, 5.7, 18.15], [0.0, 4.56, 19.76], [-1.97, 5.7, 20.57], [-1.97, 3.42, 21.39], [-1.98, 5.69, 22.94], [-1.97, 3.42, 23.77], [0.01, 4.56, 24.51], [3.95, 0.0, 6.97], [5.93, 1.14, 7.71], [3.95, 2.28, 8.55], [5.93, 1.14, 10.06], [3.95, 2.28, 10.88], [0.0, 6.85, 11.69], [3.95, 2.28, 13.31], [0.0, 6.85, 14.11], [5.93, 1.14, 14.92], [0.0, 6.85, 16.53], [5.93, 1.14, 17.34], [3.95, 2.28, 18.15], [5.93, 1.14, 19.77], [3.95, 2.28, 20.58], [3.95, -0.0, 21.4], [3.96, 2.28, 22.95], [0.01, 6.84, 23.76], [5.95, 1.17, 24.5], [1.97, 3.42, 6.97], [3.95, 4.56, 7.71], [1.98, 5.71, 8.55], [3.95, 4.56, 10.06], [1.97, 5.7, 10.88], [1.98, 3.42, 11.69], [1.98, 5.7, 13.31], [1.98, 3.42, 14.11], [3.95, 4.56, 14.92], [1.98, 3.42, 16.53], [3.95, 4.56, 17.34], [1.98, 5.7, 18.15], [3.95, 4.56, 19.77], [1.98, 5.7, 20.57], [1.98, 3.42, 21.4], [1.97, 5.71, 22.94], [1.98, 3.42, 23.77], [3.92, 4.57, 24.5], [-1.11, 6.74, 54.56], [-3.75, 6.74, 52.94], [-2.43, 4.46, 50.94], [-1.12, 6.74, 48.99], [-3.75, 6.74, 47.37], [-2.44, 4.45, 44.54], [2.83, 4.46, 42.91], [-3.75, 6.74, 40.96], [-2.43, 4.45, 39.02], [2.84, 4.45, 37.39], [-3.76, 6.74, 34.56], [-2.44, 4.46, 32.94], [-1.18, 6.77, 30.97], [-3.78, 6.73, 29.02], [-2.38, 4.41, 27.38], [-1.11, 2.18, 54.56], [4.16, 2.17, 52.94], [1.52, 6.74, 50.94], [-1.12, 2.17, 48.99], [4.15, 2.17, 47.37], [1.51, 6.74, 44.54], [-1.12, 6.74, 42.91], [4.15, 2.17, 40.96], [1.52, 6.74, 39.02], [-1.12, 6.74, 37.39], [4.15, 2.17, 34.56], [1.52, 6.74, 32.94], [-1.15, 2.1, 30.97], [4.14, 2.16, 28.98], [1.44, 6.65, 27.37], [2.84, 4.46, 54.56], [0.2, 4.46, 52.94], [1.52, 2.18, 50.94], [2.84, 4.45, 48.99], [0.2, 4.45, 47.37], [1.51, 2.17, 44.54], [-1.12, 2.17, 42.91], [0.2, 4.45, 40.96], [1.52, 2.17, 39.02], [-1.12, 2.17, 37.39], [0.2, 4.45, 34.56], [1.52, 2.17, 32.94], [2.88, 4.47, 30.96], [0.19, 4.44, 29.02], [1.48, 2.24, 27.38]], "largest_force_eV_per_A": 0.028}, "notes_on_the_results": {"warnings": ["Spin–orbit coupling may close or invert Bi₂Te₃'s gap, so its edges may be out by a few tenths of an eV.", "The comparison with measurements had no search of the whole zone, and took every spin–orbit shift from r²SCAN, so it doesn't test how the edges of Bi₂Te₃ are found here."]}, "run_times": ["structure search with the learned potential PET-MAD and D3 (117 atoms): 133 s on 16 vCPUs (Intel Xeon).", "r²SCAN+rVV10 potentials and edges of a bulk crystal in our DFT code, 2 runs (3 to 5 atoms): 4 to 7 s each on 16 vCPUs (AMD EPYC).", "HSE06 band edges of a bulk crystal in our DFT code, 2 runs (3 to 5 atoms): 6 to 10 s each on 16 vCPUs (AMD EPYC).", "r²SCAN+rVV10 relaxation of a slab in our DFT code, 3 runs (45 to 117 atoms): 38 to 565 s each on 16 vCPUs (AMD EPYC, Intel Xeon).", "r²SCAN+rVV10 single point of a slab in our DFT code, 3 runs (45 to 117 atoms): 31 to 408 s each on 16 vCPUs (AMD EPYC).", "HSE06 band edges of ThO₂, at listed points and over the zone, in our DFT code (3 atoms): 9 s on 16 vCPUs (Intel Xeon).", "HSE06 band edges of Bi₂Te₃, at listed points and over the zone, in our DFT code (5 atoms): 14 s on 16 vCPUs (AMD EPYC).", "HSE06 band edges of Bi₂Te₃ over the zone, without and with spin–orbit coupling, each started from r²SCAN, in our DFT code (5 atoms): 174 s on 16 vCPUs (Intel Xeon)."]}